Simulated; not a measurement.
{"series": "On NiCl₂(10-14), one Ni atom takes one CO after another", "what_changes": "their number", "about": "These values are gathered from the members' own records, and the series may have further members that aren't given here. A pair of members is compared in the methods that have both. The methods disagree on it if two put it in opposite orders, each by more than any stated margin, and it's otherwise too close to tell if one is within that margin. Signs are counted likewise. A percentage is null where the mean size is within the margin. Agreement between methods doesn't show that they're right.", "quantities": [{"quantity": "the energy to take up the last ligand, in eV", "methods_and_checks": ["A model of a step in thermal atomic layer etching. Materials and reagents are varied systematically, so this pair needn't be a known or workable etch. Each value is the energy of its equation's right side less the left, so a large positive one is a very unfavourable step. What isn't in square brackets is a gas. Each gas is the one written molecule, though some would condense or form dimers, as those of Al and Ga do strongly. Plane-wave PAW DFT, with no zero-point terms. Learned potentials proposed the structures, r²SCAN+rVV10 converged them, and any other method is a single point on those. RPBE has no dispersion term, so can put a state that dispersion binds, as it does a large adsorbed molecule, far too high. This sort of step hasn't been checked against measurements on surfaces. With two or more ligands on the atom, one search alone can miss a far lower form. "], "members": [{"member": "1", "note": "[surface] + CO → [Ni with 1 CO].", "r²SCAN+rVV10": -0.76, "HSE06-D3(BJ)": -0.54, "rev-vdW-DF2": -0.78, "RPBE": -0.38, "ωB97M-V": -0.44}, {"member": "2", "note": "[Ni with 1 CO] + CO → [Ni with 2 CO]. With 2 CO, a form with a ligand on a neighbouring atom may lie lower. With 2 CO, 1 of the surface's own Cl has gone to a new site, and that state's energy includes this, on which the methods can differ much.", "r²SCAN+rVV10": 0.12, "HSE06-D3(BJ)": 0.32, "rev-vdW-DF2": 0.09, "RPBE": 0.51, "ωB97M-V": 0.4}], "agreement": {"margin": 0.03, "all methods but RPBE": {"on_each_member's_sign": {"agree": 2, "disagree": 0}, "on_each_pair's_order": {"agree": 1, "disagree": 0}}, "all methods": {"on_each_member's_sign": {"agree": 2, "disagree": 0}, "on_each_pair's_order": {"agree": 1, "disagree": 0}}, "HSE06-D3(BJ) against r²SCAN+rVV10": {"on_each_member's_sign": {"agree": 2, "disagree": 0}, "on_each_pair's_order": {"agree": 1, "disagree": 0}, "mean_difference": 0.21, "mean_absolute_difference_as_percent_of_the_mean_size": 47.7, "mean_absolute_difference_in_changes_between_members_as_percent_of_their_mean_size": 2.3}, "rev-vdW-DF2 against r²SCAN+rVV10": {"on_each_member's_sign": {"agree": 2, "disagree": 0}, "on_each_pair's_order": {"agree": 1, "disagree": 0}, "mean_difference": -0.025, "mean_absolute_difference_as_percent_of_the_mean_size": 5.7, "mean_absolute_difference_in_changes_between_members_as_percent_of_their_mean_size": 1.1}, "ωB97M-V against r²SCAN+rVV10": {"on_each_member's_sign": {"agree": 2, "disagree": 0}, "on_each_pair's_order": {"agree": 1, "disagree": 0}, "mean_difference": 0.3, "mean_absolute_difference_as_percent_of_the_mean_size": 68.2, "mean_absolute_difference_in_changes_between_members_as_percent_of_their_mean_size": 4.5}, "RPBE against r²SCAN+rVV10": {"on_each_member's_sign": {"agree": 2, "disagree": 0}, "on_each_pair's_order": {"agree": 1, "disagree": 0}, "mean_difference": 0.385, "mean_absolute_difference_as_percent_of_the_mean_size": 87.5, "mean_absolute_difference_in_changes_between_members_as_percent_of_their_mean_size": 1.1}}}, {"quantity": "the energy for the atom to leave with its ligands, in eV", "methods_and_checks": ["A model of a step in thermal atomic layer etching. Materials and reagents are varied systematically, so this pair needn't be a known or workable etch. Each value is the energy of its equation's right side less the left, so a large positive one is a very unfavourable step. What isn't in square brackets is a gas. Each gas is the one written molecule, though some would condense or form dimers, as those of Al and Ga do strongly. Plane-wave PAW DFT, with no zero-point terms. Learned potentials proposed the structures, r²SCAN+rVV10 converged them, and any other method is a single point on those. RPBE has no dispersion term, so can put a state that dispersion binds, as it does a large adsorbed molecule, far too high. This sort of step hasn't been checked against measurements on surfaces. With two or more ligands on the atom, one search alone can miss a far lower form. "], "members": [{"member": "1", "note": "[Ni with 1 CO] → [vacancy] + NiCl₂(CO). In r²SCAN+rVV10 another spin of NiCl₂(CO) lies within 0.3 eV, which the other methods didn't calculate and may prefer.", "r²SCAN+rVV10": 3.3, "HSE06-D3(BJ)": 3.26, "rev-vdW-DF2": 2.67, "RPBE": 1.12, "ωB97M-V": 3.51}, {"member": "2", "note": "[Ni with 2 CO] → [vacancy] + NiCl₂(CO)₂. With 2 CO, a form with a ligand on a neighbouring atom may lie lower. With 2 CO, 1 of the surface's own Cl has gone to a new site, and that state's energy includes this, on which the methods can differ much. The Ni ion's spin changes, on which methods differ much.", "r²SCAN+rVV10": 2.03, "HSE06-D3(BJ)": 2.08, "rev-vdW-DF2": 1.14, "RPBE": -0.4, "ωB97M-V": 2.4}], "agreement": {"margin": 0.03, "all methods but RPBE": {"on_each_member's_sign": {"agree": 2, "disagree": 0}, "on_each_pair's_order": {"agree": 1, "disagree": 0}}, "all methods": {"on_each_member's_sign": {"agree": 1, "disagree": 1}, "on_each_pair's_order": {"agree": 1, "disagree": 0}}, "HSE06-D3(BJ) against r²SCAN+rVV10": {"on_each_member's_sign": {"agree": 2, "disagree": 0}, "on_each_pair's_order": {"agree": 1, "disagree": 0}, "mean_difference": 0.005, "mean_absolute_difference_as_percent_of_the_mean_size": 1.7, "mean_absolute_difference_in_changes_between_members_as_percent_of_their_mean_size": 7.1}, "rev-vdW-DF2 against r²SCAN+rVV10": {"on_each_member's_sign": {"agree": 2, "disagree": 0}, "on_each_pair's_order": {"agree": 1, "disagree": 0}, "mean_difference": -0.76, "mean_absolute_difference_as_percent_of_the_mean_size": 28.5, "mean_absolute_difference_in_changes_between_members_as_percent_of_their_mean_size": 20.5}, "ωB97M-V against r²SCAN+rVV10": {"on_each_member's_sign": {"agree": 2, "disagree": 0}, "on_each_pair's_order": {"agree": 1, "disagree": 0}, "mean_difference": 0.29, "mean_absolute_difference_as_percent_of_the_mean_size": 10.9, "mean_absolute_difference_in_changes_between_members_as_percent_of_their_mean_size": 12.6}, "RPBE against r²SCAN+rVV10": {"on_each_member's_sign": {"agree": 1, "disagree": 1}, "on_each_pair's_order": {"agree": 1, "disagree": 0}, "mean_difference": -2.3, "mean_absolute_difference_as_percent_of_the_mean_size": 86.5, "mean_absolute_difference_in_changes_between_members_as_percent_of_their_mean_size": 19.7}}}, {"quantity": "the energy of the whole removal from this site, in eV", "methods_and_checks": ["A model of a step in thermal atomic layer etching. Materials and reagents are varied systematically, so this pair needn't be a known or workable etch. Each value is the energy of its equation's right side less the left, so a large positive one is a very unfavourable step. What isn't in square brackets is a gas. Each gas is the one written molecule, though some would condense or form dimers, as those of Al and Ga do strongly. Plane-wave PAW DFT, with no zero-point terms. Learned potentials proposed the structures, r²SCAN+rVV10 converged them, and any other method is a single point on those. RPBE has no dispersion term, so can put a state that dispersion binds, as it does a large adsorbed molecule, far too high. This sort of step hasn't been checked against measurements on surfaces. With two or more ligands on the atom, one search alone can miss a far lower form. "], "members": [{"member": "1", "note": "[surface] + CO → [vacancy] + NiCl₂(CO). In r²SCAN+rVV10 another spin of NiCl₂(CO) lies within 0.3 eV, which the other methods didn't calculate and may prefer.", "r²SCAN+rVV10": 2.54, "HSE06-D3(BJ)": 2.73, "rev-vdW-DF2": 1.89, "RPBE": 0.74, "ωB97M-V": 3.07}, {"member": "2", "note": "[surface] + 2 CO → [vacancy] + NiCl₂(CO)₂. The Ni ion's spin changes, on which methods differ much.", "r²SCAN+rVV10": 1.39, "HSE06-D3(BJ)": 1.86, "rev-vdW-DF2": 0.45, "RPBE": -0.27, "ωB97M-V": 2.35}], "agreement": {"margin": 0.03, "all methods but RPBE": {"on_each_member's_sign": {"agree": 2, "disagree": 0}, "on_each_pair's_order": {"agree": 1, "disagree": 0}}, "all methods": {"on_each_member's_sign": {"agree": 1, "disagree": 1}, "on_each_pair's_order": {"agree": 1, "disagree": 0}}, "HSE06-D3(BJ) against r²SCAN+rVV10": {"on_each_member's_sign": {"agree": 2, "disagree": 0}, "on_each_pair's_order": {"agree": 1, "disagree": 0}, "mean_difference": 0.33, "mean_absolute_difference_as_percent_of_the_mean_size": 16.8, "mean_absolute_difference_in_changes_between_members_as_percent_of_their_mean_size": 24.3}, "rev-vdW-DF2 against r²SCAN+rVV10": {"on_each_member's_sign": {"agree": 2, "disagree": 0}, "on_each_pair's_order": {"agree": 1, "disagree": 0}, "mean_difference": -0.795, "mean_absolute_difference_as_percent_of_the_mean_size": 40.5, "mean_absolute_difference_in_changes_between_members_as_percent_of_their_mean_size": 25.2}, "ωB97M-V against r²SCAN+rVV10": {"on_each_member's_sign": {"agree": 2, "disagree": 0}, "on_each_pair's_order": {"agree": 1, "disagree": 0}, "mean_difference": 0.745, "mean_absolute_difference_as_percent_of_the_mean_size": 37.9, "mean_absolute_difference_in_changes_between_members_as_percent_of_their_mean_size": 37.4}, "RPBE against r²SCAN+rVV10": {"on_each_member's_sign": {"agree": 1, "disagree": 1}, "on_each_pair's_order": {"agree": 1, "disagree": 0}, "mean_difference": -1.73, "mean_absolute_difference_as_percent_of_the_mean_size": 88.0, "mean_absolute_difference_in_changes_between_members_as_percent_of_their_mean_size": 12.2}}}, {"quantity": "the energy of the whole removal from the bulk crystal, in eV", "methods_and_checks": ["A model of a step in thermal atomic layer etching. Materials and reagents are varied systematically, so this pair needn't be a known or workable etch. Each value is the energy of its equation's right side less the left, so a large positive one is a very unfavourable step. What isn't in square brackets is a gas. Each gas is the one written molecule, though some would condense or form dimers, as those of Al and Ga do strongly. Plane-wave PAW DFT, with no zero-point terms. Learned potentials proposed the structures, r²SCAN+rVV10 converged them, and any other method is a single point on those. RPBE has no dispersion term, so can put a state that dispersion binds, as it does a large adsorbed molecule, far too high. This sort of step hasn't been checked against measurements on surfaces. With two or more ligands on the atom, one search alone can miss a far lower form. "], "members": [{"member": "1", "note": "[Ni's share of the crystal] + CO → NiCl₂(CO). In r²SCAN+rVV10 another spin of NiCl₂(CO) lies within 0.3 eV, which the other methods didn't calculate and may prefer.", "r²SCAN+rVV10": 1.73, "HSE06-D3(BJ)": 1.98, "rev-vdW-DF2": 1.18, "RPBE": 0.24, "ωB97M-V": 2.22}, {"member": "2", "note": "[Ni's share of the crystal] + 2 CO → NiCl₂(CO)₂. The Ni ion's spin changes, on which methods differ much.", "r²SCAN+rVV10": 0.58, "HSE06-D3(BJ)": 1.12, "rev-vdW-DF2": -0.27, "RPBE": -0.77, "ωB97M-V": 1.51}], "agreement": {"margin": 0.03, "all methods but RPBE": {"on_each_member's_sign": {"agree": 1, "disagree": 1}, "on_each_pair's_order": {"agree": 1, "disagree": 0}}, "all methods": {"on_each_member's_sign": {"agree": 1, "disagree": 1}, "on_each_pair's_order": {"agree": 1, "disagree": 0}}, "HSE06-D3(BJ) against r²SCAN+rVV10": {"on_each_member's_sign": {"agree": 2, "disagree": 0}, "on_each_pair's_order": {"agree": 1, "disagree": 0}, "mean_difference": 0.395, "mean_absolute_difference_as_percent_of_the_mean_size": 34.2, "mean_absolute_difference_in_changes_between_members_as_percent_of_their_mean_size": 25.2}, "rev-vdW-DF2 against r²SCAN+rVV10": {"on_each_member's_sign": {"agree": 1, "disagree": 1}, "on_each_pair's_order": {"agree": 1, "disagree": 0}, "mean_difference": -0.7, "mean_absolute_difference_as_percent_of_the_mean_size": 60.6, "mean_absolute_difference_in_changes_between_members_as_percent_of_their_mean_size": 26.1}, "ωB97M-V against r²SCAN+rVV10": {"on_each_member's_sign": {"agree": 2, "disagree": 0}, "on_each_pair's_order": {"agree": 1, "disagree": 0}, "mean_difference": 0.71, "mean_absolute_difference_as_percent_of_the_mean_size": 61.5, "mean_absolute_difference_in_changes_between_members_as_percent_of_their_mean_size": 38.3}, "RPBE against r²SCAN+rVV10": {"on_each_member's_sign": {"agree": 1, "disagree": 1}, "on_each_pair's_order": {"agree": 1, "disagree": 0}, "mean_difference": -1.42, "mean_absolute_difference_as_percent_of_the_mean_size": 122.9, "mean_absolute_difference_in_changes_between_members_as_percent_of_their_mean_size": 12.2}}}]}